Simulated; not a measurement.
{"formula": "Gd2P3N7", "space_group": "P-42_1m", "property": "magnetic ground state among collinear orders", "method": {"name": "r²SCAN", "program": "dft", "known_error": "On compounds whose moments are Gd's in our tests, it told rightly whether a magnet has a net moment or is an antiferromagnet in 74 of 88, and gave a net moment to 14 of the 68 antiferromagnets. Its competing phases and elements may have used any of our builds. Put on one zero, their energies agreed within 0.13 meV per atom in nine of ten, but about one magnetic run in fifty ended in another state."}, "notes": ["The moments are spins alone, and a site's is that within a sphere whose radius is about 0.4 of its atom's shortest bond.", "The gap in r²SCAN is typically 20 to 30% too narrow, by our tests."], "caution": "Some of these results are doubtful; see the notes after them.", "structure": {"cell": {"a": 7.401, "c": 5.074}, "sites": [["Gd", "4e", 0.1617, 0.6617, 0.4904], ["P", "2a", 0, 0, 0], ["P", "4e", 0.3583, 0.8583, 0.0315], ["N", "2c", 0, 0.5, 0.8312], ["N", "4e", 0.3582, 0.8582, 0.7219], ["N", "8f", 0.0822, 0.1645, 0.8156]], "relaxed_in": "r²SCAN", "starting_structure": "a guess, made by putting other elements into another crystal's structure, and relaxing or resizing it with learned potentials"}, "values": {"magnetic_order": "antiferromagnetic", "kind_of_order_is_decided_in_this_method": false, "net_moment_μB_per_formula_unit": 0.0, "site_moments_μB": {"Gd": [6.88, -6.88]}, "list_of_orders": [{"order": "the ground state's order (spins opposed in none of the Gd–Gd pairs at 3.39 Å, all at 3.93 Å, none at 5.07 Å and none at 5.55 Å)", "energy_meV_per_magnetic_atom": -1.6}, {"order": "spins opposed in none of the Gd–Gd pairs at 3.39 Å, all at 3.93 Å, all at 5.07 Å and none at 5.55 Å", "energy_meV_per_magnetic_atom": -1.5}, {"order": "spins opposed in all of the Gd–Gd pairs at 3.39 Å, half at 3.93 Å, all at 5.07 Å and all at 5.55 Å", "energy_meV_per_magnetic_atom": -1.5}, {"order": "spins opposed in all of the Gd–Gd pairs at 3.39 Å, half at 3.93 Å, all at 5.07 Å and none at 5.55 Å", "energy_meV_per_magnetic_atom": -1.4}, {"order": "parallel spins", "energy_meV_per_magnetic_atom": 0}]}, "ground_state": {"method": "r²SCAN", "program": "dft", "energy_above_hull_meV_per_atom": 0}, "notes_on_the_results": {"notes": ["By their coarse meshes of k-points, the list's energies can be several meV off.", "The magnetic order is undecided, since the lowest states are too close to rank with confidence. One of them has a net moment of 7.0 μB per formula unit, and the values are for another. Spins are parallel out to 3.39 Å, and opposed in all of the Gd–Gd pairs at 3.93 Å and in none at 5.07 Å. The spins form (100) layers 1.3 to 2.4 Å apart, two up and two down.", "This is the lowest state found from 11 collinear starts. The list's distances and energies, per Gd, are from rougher runs with fewer k-points, on the structure relaxed from parallel spins. With the full k-points, and relaxed only where that promised a gain, this state lies 1.6 meV per Gd below parallel spins. Relaxing this order promised next to no gain, so its structure is the one to which the parallel start relaxed. The gap depends on the order: in r²SCAN and on the same k-points, another state, with a net moment of 7.0 μB per formula unit, has a gap that is 0.09 eV narrower. In the rougher runs, an opposed order at −1.5 meV per Gd has a gap in r²SCAN that is 0.22 eV wider than parallel spins'. The list leaves out further states, from −1.4 up."]}}